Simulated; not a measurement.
{"formula": "Sc3IrZn3Ge2", "space_group": "P-62m", "property": "Bader charges", "method": {"name": "r²SCAN, with Bader's analysis of the density", "program": "our DFT code", "known_error": "In our tests on over 100 crystals, our DFT code's and VASP's mean charges of an element differed by 0.01 e in the median, and by about 0.3 e at most, in perchlorates, where our DFT code's match a calculation with all the electrons."}, "notes": ["A Bader charge is not an oxidation state: in a salt it's usually smaller, and in an alloy it also counts how the atoms share the space.", "Our own script averages the atoms' charges, and gives any maximum of the density on a bond between two like atoms of a non-metal or metalloid to those atoms.", "Electrons between the atoms, as in an electride, count as an atom's unless the density has a maximum there.", "The values leave out spin–orbit coupling."], "structure": {"cell": {"a": 6.646, "c": 4.047}, "sites": [["Sc", "3f", 0.4088, 0, 0], ["Ir", "1a", 0, 0, 0], ["Zn", "3g", 0.7581, 0, 0.5], ["Ge", "2d", "1/3", "2/3", 0.5]], "relaxed_in": "r²SCAN", "starting_structure": "a guess, made by putting other elements into another crystal's structure, and relaxing or resizing it with learned potentials"}, "values": {"mean_charges_e": {"Sc": 1.57, "Ir": -1.78, "Zn": 0.05, "Ge": -1.54}, "mean_basin_volumes_Å3": {"Sc": 11.5, "Ir": 25.1, "Zn": 14.8, "Ge": 25.4}}, "ground_state": {"method": "r²SCAN", "program": "our DFT code", "energy_above_hull_meV_per_atom": 0, "magnetic_order": "none"}, "run_times": {"this_property": ["Our DFT code, r²SCAN single point with Bader charges (9 atoms, 768 k-points): 40 s on 4 vCPUs (AMD EPYC)."]}}